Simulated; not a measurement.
{"material": "P6₃/mmc Co(0001) on R-3m KNdTe₂(0001)", "family": "metals on semiconductors and insulators", "design": {"substrate": "KNdTe2", "film": "Co", "fit": 1}, "method": "One abrupt interface between two stoichiometric slabs in vacuum, at 0 K, with the film strained to the substrate. Indices are on the axes of each space group's standard setting. Each crystal was relaxed beforehand in r²SCAN+rVV10 in VASP. The learned potential PET-MAD ranked its faces and endings, and with D3 chose the arrangement, and but for magnetic metals and some other magnets set the film's thinning and inner displacements and each slab's far face, which DFT holds as they are. r²SCAN+rVV10 in our DFT code (PAW, 480 eV, dipole correction) relaxed up to 6 Å on each side of the interface, and the same atoms of each slab alone, for up to three pairs of endings. The values are those of the pair with the highest work of separation less the cost of its two cuts, which is the potential's less what the bare slabs gain in DFT. Band edges are those of the unstrained bulk crystals in HSE06, plus any spin–orbit shift from r²SCAN in VASP, lined up by the atoms' potentials in each slab's middle, and followed to the interface along any field there.", "check_against_measurements": {"summary": "The barriers were compared with published measurements on 249 pairs, whatever face was measured and with a pair's two barriers related by its measured gap, and were 0.45 eV off for electrons and 0.53 for holes (root mean square), with the largest misses on wide gaps. Their differences between two substrates under one metal beat predicting none, though for electrons only narrowly without the gaps of over 5 eV, but those between two metals on one substrate didn't: they were 0.44 eV off against 0.38, though 70% of those measured at 0.2 eV or more had the right sign. The works were compared with those of 62 pairs, mostly from liquid drops on ceramics or glass and then raised by 28% (the median by which the solid metals' calculated surface energies exceed their liquids' measured surface tensions), and were 0.76 J/m² too high on average, most of all on nitrides, SiC and diamond, and their differences were worse than predicting none (1.04 against 0.54 J/m²). The dipole is unchecked. Where two metals' barriers were calculated to differ by 0.65 eV or more, the measured difference was typically a third of that, so a ranking of metals is the calculation's, and may not hold in real contacts. The 25 electron barriers that were calculated at 0.6 eV or less, with 1.5 eV or more for holes, were 0.5 eV too low on average. About a fifth of the library was added after this comparison: most of its magnets, ordered alloys and semimetals, every crystal of over 24 atoms, and those with Pr, Nd or a noble gas. Eleven electron barriers with those metals, seven of them Cr's, were then 0.77 eV off, or 0.43 without Cr on BN, which was 2.2 eV too low. Three more were stopped unfinished.", "properties": {"electron barrier": {"bar": "missed, with an error in a change of substrate of 0.63 eV, against a bar of 0.40 and 1.31 for predicting no change", "least_change_taken_as_resolved": "0.65 eV"}, "hole barrier": {"bar": "missed, with an error in a change of substrate of 0.80 eV, against a bar of 0.40 and 1.71 for predicting no change", "least_change_taken_as_resolved": "0.8 eV"}}, "failed": {"a barrier's change between two metals on one substrate": "an error of 0.44 eV, against a bar of 0.40 and 0.38 for predicting no change", "work of separation": "an error in a change of 1.04 J/m², against a bar of 0.45 and 0.54 for predicting no change"}}, "known_limit": "Against measurements of liquid metals on crystals with a gap, this method's works of separation did worse than predicting no change. They are those of ideal, clean faces, and can be many times the measured ones, above all on diamond, SiC and nitrides.", "warnings": ["The 4f electrons of Nd are held in the core, as for a trivalent atom, by pslibrary's PAW files with an added f projector that was set by agreement with VASP.", "In real KNdTe₂, 4f levels can lie inside this gap, which may then be narrower, and neither code has them.", "Nothing tests how far the two crystals would react in time, or whether this interface could be grown. Other faces, endings or oxygen contents can give very different values."], "caution": "Some of these results are doubtful; see the notes after them.", "substrate": {"formula": "KNdTe2", "space_group": "R-3m", "lattice_lengths_A": [4.596, 4.596, 24.346], "face": "(0001)", "cells_in_the_ending": 2, "outer_planes_before_relaxing": "K, Te₂ at 2.3 Å", "on_the_relaxed_bare_face": "each element's outermost atom lies at a depth of 0.0 Å for K, 1.9 Å for Te and 3.7 Å for Nd", "hse06_gap_eV": 1.59, "r2scan_rvv10_gap_without_spin_orbit_coupling_eV": 1.52, "spin_orbit_coupling_included": true, "bare_ionisation_energy_eV": 2.22, "bare_electron_affinity_eV": 0.63}, "film": {"formula": "Co", "space_group": "P6_3/mmc", "lattice_lengths_A": [2.466, 2.466, 4.003], "face": "(0001)", "cells_in_the_ending": 1, "outer_planes_before_relaxing": "Co, Co at 2.0 Å", "note": "The lattice lengths are the unstrained crystal's, and the bare levels the strained film's.", "bare_work_function_eV": 4.88}, "fit": "13 cells of Co(0001) on 4 of KNdTe₂(0001), with [52-70] along [1-210], in 73.2 Å² and 126 atoms; the film is strained by +3.4% and +3.4% in the plane and −3.7% along its normal", "values": {"electron_barrier_eV": 1.75, "hole_barrier_eV": -0.16, "work_of_separation_J_per_m2": 0.36, "shortest_distance_across_A": 3.26, "interface_dipole_eV": 2.5}, "standard_errors": {"electron_barrier_eV": 0.2, "hole_barrier_eV": 0.2, "interface_dipole_eV": 0.2}, "definitions": {"electron_barrier_eV": "The substrate's conduction edge less the Fermi level.", "hole_barrier_eV": "The Fermi level less the substrate's valence edge.", "work_of_separation_J_per_m2": "The energy to part the interface into two relaxed slabs, with the film still strained.", "shortest_distance_across_A": "The shortest distance between an atom of the substrate and one of the film.", "interface_dipole_eV": "How far joining raises the film's levels against the substrate's, from where a common vacuum level puts them.", "standard_errors": "Rough allowances for tied endings, a field in a slab, charge in r²SCAN's bands or a semimetal's gap on the k-mesh. They aren't statistical, and leave out the method's own error."}, "search": ["the learned potential PET-MAD, with D3's dispersion, relaxed 32 placings, and has a work of separation of 0.50 J/m² for this one", "KNdTe₂(0001) is made neutral by a partly filled outer plane, and ends, before relaxing and in 2 cells of its face, in K, Te₂ at 2.3 Å", "Co ends, before relaxing and in one cell of its face, in Co, Co at 2.0 Å", "the potential has no spin, and was given La in place of Nd and Ni in place of Co", "in the search, ferromagnetic Co kept its bulk's structure throughout"], "other_endings": [], "bonding": "shortest distance across 3.26 Å (Co–K, the film's atom first); contacts within 1.17 times their covalent radii and 0.7 Å of both atoms' shortest: Co–K 8.2 per nm² at 3.26–3.63 Å", "structure": {"cell_A": [[-9.191, 0.0, 0.0], [4.596, -7.96, 0.0], [0.0, 0.0, 50.4]], "symbols": "K Te Te Nd Nd Te Te K K Te Te Nd Nd Te Te K K Te Te Nd Nd Te Te K K Te Te Nd Nd Te Te K K Te Te Nd Nd Te Te K K Te Te Nd Nd Te Te K Co Co Co Co Co Co Co Co Co Co Co Co Co Co Co Co Co Co Co Co Co Co Co Co Co Co Co Co Co Co Co Co Co Co Co Co Co Co Co Co Co Co Co Co Co Co Co Co Co Co Co Co Co Co Co Co Co Co Co Co Co Co Co Co Co Co Co Co Co Co Co Co Co Co Co Co Co Co", "substrate_atoms": 48, "positions_from_the_learned_potential_A": [[-2.32, -4.0, 6.93], [-4.62, -5.32, 8.88], [0.02, -5.3, 8.85], [0.02, -2.65, 10.69], [-2.32, -6.65, 10.69], [-2.3, -3.98, 12.5], [2.3, -3.98, 12.5], [-0.0, -5.31, 14.79], [-4.6, -5.31, 14.79], [-2.3, -6.63, 17.07], [0.0, -2.65, 17.07], [2.3, -3.98, 18.84], [-2.3, -3.98, 18.84], [-0.0, -5.31, 20.62], [-4.6, -5.31, 20.62], [-0.0, -2.65, 22.9], [-2.3, -6.63, 22.9], [-2.3, -3.98, 25.19], [-4.6, -7.96, 25.19], [-4.61, -5.31, 27.04], [0.02, -5.3, 27.03], [0.01, -2.64, 28.76], [-2.31, -6.64, 28.78], [-2.28, -3.97, 30.89], [-4.62, -0.02, 6.93], [-6.92, -1.34, 8.88], [-2.28, -1.32, 8.85], [2.31, -6.63, 10.69], [-4.62, -2.67, 10.69], [-4.6, -0.0, 12.5], [-0.0, -0.0, 12.5], [-2.3, -1.33, 14.79], [-6.89, -1.33, 14.79], [-4.6, -2.65, 17.07], [2.3, -6.63, 17.07], [4.6, -7.96, 18.84], [-0.0, -7.96, 18.84], [-2.3, -1.33, 20.62], [-6.89, -1.33, 20.62], [2.3, -6.63, 22.9], [-4.6, -2.65, 22.9], [0.0, -7.96, 25.19], [-6.89, -3.98, 25.19], [-6.9, -1.33, 27.04], [-2.29, -1.32, 27.03], [2.31, -6.62, 28.78], [-4.61, -2.66, 28.79], [0.03, -7.94, 30.89], [-3.5, -0.2, 43.47], [-2.09, -0.61, 41.55], [-3.5, -0.2, 39.62], [-2.09, -0.61, 37.69], [-3.5, -0.2, 35.76], [-2.09, -0.61, 33.84], [3.57, -7.54, 43.47], [-4.21, -7.95, 41.55], [3.57, -7.54, 39.62], [-4.21, -7.95, 37.69], [3.57, -7.54, 35.76], [-4.21, -7.95, 33.84], [1.8, -5.71, 43.47], [3.21, -6.12, 41.55], [1.8, -5.71, 39.62], [3.21, -6.12, 37.69], [1.8, -5.71, 35.76], [3.21, -6.12, 33.84], [-3.15, -6.93, 43.47], [-1.73, -7.34, 41.55], [-3.15, -6.93, 39.62], [-1.73, -7.34, 37.69], [-3.15, -6.93, 35.76], [-1.73, -7.34, 33.84], [-4.92, -5.1, 43.47], [-3.5, -5.5, 41.55], [-4.92, -5.1, 39.62], [-3.5, -5.5, 37.69], [-4.92, -5.1, 35.76], [-3.5, -5.5, 33.84], [-6.68, -3.26, 43.47], [-5.27, -3.67, 41.55], [-6.68, -3.26, 39.62], [-5.27, -3.67, 37.69], [-6.68, -3.26, 35.76], [-5.27, -3.67, 33.84], [-0.67, -6.32, 43.47], [0.74, -6.73, 41.55], [-0.67, -6.32, 39.62], [0.74, -6.73, 37.69], [-0.67, -6.32, 35.76], [0.74, -6.73, 33.84], [-2.44, -4.48, 43.47], [-1.03, -4.89, 41.55], [-2.44, -4.48, 39.62], [-1.03, -4.89, 37.69], [-2.44, -4.48, 35.76], [-1.03, -4.89, 33.84], [-4.21, -2.65, 43.47], [-2.8, -3.05, 41.55], [-4.21, -2.65, 39.62], [-2.8, -3.05, 37.69], [-4.21, -2.65, 35.76], [-2.8, -3.05, 33.84], [-5.98, -0.81, 43.47], [-4.56, -1.22, 41.55], [-5.98, -0.81, 39.62], [-4.56, -1.22, 37.69], [-5.98, -0.81, 35.76], [-4.56, -1.22, 33.84], [0.03, -3.87, 43.47], [1.45, -4.28, 41.55], [0.03, -3.87, 39.62], [1.45, -4.28, 37.69], [0.03, -3.87, 35.76], [1.45, -4.28, 33.84], [-1.73, -2.03, 43.47], [-0.32, -2.44, 41.55], [-1.73, -2.03, 39.62], [-0.32, -2.44, 37.69], [-1.73, -2.03, 35.76], [-0.32, -2.44, 33.84], [0.74, -1.42, 43.47], [-7.04, -1.83, 41.55], [0.74, -1.42, 39.62], [-7.04, -1.83, 37.69], [0.74, -1.42, 35.76], [-7.04, -1.83, 33.84]], "relaxed_positions_A": [[-2.32, -4.0, 6.93], [-4.62, -5.32, 8.88], [0.02, -5.3, 8.85], [0.02, -2.65, 10.69], [-2.32, -6.65, 10.69], [-2.3, -3.98, 12.5], [2.3, -3.98, 12.5], [0.0, -5.31, 14.79], [-4.6, -5.31, 14.79], [-2.3, -6.63, 17.07], [0.0, -2.65, 17.07], [2.3, -3.98, 18.84], [-2.3, -3.98, 18.84], [0.0, -5.31, 20.62], [-4.6, -5.31, 20.62], [0.0, -2.65, 22.9], [-2.3, -6.63, 22.9], [-2.3, -3.98, 25.19], [-4.6, -7.96, 25.19], [-4.61, -5.31, 26.98], [0.02, -5.3, 27.0], [0.02, -2.64, 28.74], [-2.32, -6.64, 28.73], [-2.29, -3.96, 30.79], [-4.62, -0.02, 6.93], [-6.92, -1.34, 8.88], [-2.28, -1.32, 8.85], [2.31, -6.63, 10.69], [-4.62, -2.67, 10.69], [-4.6, 0.0, 12.5], [0.0, 0.0, 12.5], [-2.3, -1.33, 14.79], [-6.89, -1.33, 14.79], [-4.6, -2.65, 17.07], [2.3, -6.63, 17.07], [4.6, -7.96, 18.84], [0.0, -7.96, 18.84], [-2.3, -1.33, 20.62], [-6.89, -1.33, 20.62], [2.3, -6.63, 22.9], [-4.6, -2.65, 22.9], [0.0, -7.96, 25.19], [-6.89, -3.98, 25.19], [-6.91, -1.33, 26.98], [-2.28, -1.32, 27.0], [2.32, -6.62, 28.75], [-4.62, -2.66, 28.73], [0.01, -7.95, 30.79], [-3.49, -0.19, 43.53], [-2.08, -0.6, 41.6], [-3.49, -0.19, 39.67], [-2.08, -0.6, 37.74], [-3.5, -0.2, 35.73], [-2.1, -0.61, 33.83], [3.58, -7.54, 43.53], [-4.2, -7.95, 41.6], [3.58, -7.54, 39.67], [-4.2, -7.95, 37.74], [3.56, -7.55, 35.7], [-4.21, -7.96, 33.82], [1.81, -5.7, 43.53], [3.22, -6.11, 41.6], [1.81, -5.7, 39.67], [3.22, -6.12, 37.74], [1.8, -5.7, 35.71], [3.21, -6.12, 33.82], [-3.14, -6.93, 43.53], [-1.73, -7.34, 41.6], [-3.14, -6.93, 39.67], [-1.73, -7.33, 37.74], [-3.16, -6.94, 35.71], [-1.74, -7.34, 33.84], [-4.91, -5.09, 43.53], [-3.49, -5.5, 41.6], [-4.91, -5.09, 39.67], [-3.5, -5.5, 37.74], [-4.93, -5.1, 35.71], [-3.5, -5.5, 33.84], [-6.67, -3.25, 43.53], [-5.26, -3.66, 41.6], [-6.67, -3.25, 39.67], [-5.26, -3.67, 37.74], [-6.69, -3.26, 35.7], [-5.26, -3.67, 33.82], [-0.67, -6.31, 43.53], [0.75, -6.72, 41.6], [-0.67, -6.31, 39.67], [0.75, -6.72, 37.74], [-0.68, -6.33, 35.73], [0.74, -6.73, 33.86], [-2.43, -4.48, 43.53], [-1.02, -4.89, 41.6], [-2.43, -4.48, 39.67], [-1.02, -4.88, 37.74], [-2.45, -4.49, 35.73], [-1.03, -4.91, 33.85], [-4.2, -2.64, 43.53], [-2.79, -3.05, 41.6], [-4.2, -2.64, 39.67], [-2.79, -3.05, 37.74], [-4.22, -2.66, 35.73], [-2.8, -3.05, 33.87], [-5.97, -0.8, 43.53], [-4.55, -1.21, 41.6], [-5.97, -0.8, 39.67], [-4.56, -1.21, 37.74], [-5.99, -0.81, 35.72], [-4.56, -1.23, 33.86], [0.04, -3.87, 43.53], [1.46, -4.27, 41.6], [0.04, -3.87, 39.67], [1.46, -4.28, 37.74], [0.03, -3.87, 35.72], [1.44, -4.28, 33.82], [-1.73, -2.03, 43.53], [-0.31, -2.44, 41.6], [-1.73, -2.03, 39.67], [-0.31, -2.44, 37.74], [-1.73, -2.03, 35.72], [-0.33, -2.45, 33.82], [0.75, -1.42, 43.53], [-7.03, -1.82, 41.6], [0.75, -1.42, 39.67], [-7.03, -1.83, 37.74], [0.73, -1.43, 35.7], [-7.03, -1.83, 33.82]], "largest_force_eV_per_A": 0.046}, "notes_on_the_results": {"warnings": ["KNdTe₂'s bare levels, and so the dipole, are those of its partly filled plane, and may be far from a real surface's. So may the line-up, where the crystals hardly bond.", "The Fermi level has reached r²SCAN's own valence band, whose carriers hold it back, so the barriers are less sure. The edges are read just behind the relaxed atoms.", "A negative barrier's size isn't reliable, since the edges were corrected after the charge had settled, and the k-mesh misses the band's extremum. It means that there is little or no barrier, and that the other is about the gap."]}, "run_times": ["structure search with the learned potential PET-MAD and D3 (126 atoms): 88 s on 16 vCPUs (AMD EPYC).", "r²SCAN+rVV10 potentials and edges of a bulk crystal in our DFT code (4 atoms): 5 s on 16 vCPUs (AMD EPYC).", "HSE06 band edges of a bulk crystal in our DFT code (4 atoms): 37 s on 16 vCPUs (AMD EPYC).", "r²SCAN+rVV10 relaxation of a slab in our DFT code, 3 runs (48 to 126 atoms): 120 to 1,405 s each on 16 vCPUs (Intel Xeon).", "r²SCAN+rVV10 single point of a slab in our DFT code (126 atoms): 1,175 s on 60 vCPUs (Intel Xeon).", "r²SCAN+rVV10 single point of a slab in our DFT code, 2 runs (48 to 78 atoms): 92 to 104 s each on 16 vCPUs (Intel Xeon)."]}